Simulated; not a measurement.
{"series": "Pairs of N on a site of O with a defect on a site of Ga in β-Ga2O3, at the charge 0", "what_changes": "the partner", "about": "These values are gathered from the members' own records, and the series may have further members that aren't given here. A pair of members is compared in the methods that have both. The methods disagree on it if two put it in opposite orders, each by more than any stated margin, and it's otherwise too close to tell if one is within that margin. Signs are counted likewise. A percentage is null where the mean size is within the margin. Agreement between methods doesn't show that they're right.", "quantities": [{"quantity": "the relaxation volume, in Å³", "methods_and_checks": ["Plane-wave PAW DFT, from supercells' stresses, with each method on its own lattice. Against measurements, and as a share of their mean size, HSE06 missed the volumes of 12 dopants in Si, Ge, GaAs and diamond by 20% on average, the pressure shifts of 16 levels in Si, Ge, GaAs and InP by 19%, and the traceless dipoles of 6 defects in Si and diamond by 26%, with every clear sign right. Most of those levels' shifts are largely the band's own. No other host was checked, and so no oxide or nitride."], "members": [{"member": "Ge on a site of Ga", "HSE06": 0.9, "DD-r²SCAN": 1.0, "r²SCAN": 1.1}, {"member": "Hf on a site of Ga", "HSE06": 10.5, "DD-r²SCAN": 10.7, "r²SCAN": 10.4}, {"member": "Si on a site of Ga", "HSE06": -3.3, "DD-r²SCAN": -3.0, "r²SCAN": -3.1}, {"member": "Sn on a site of Ga", "HSE06": 8.9, "DD-r²SCAN": 8.9, "r²SCAN": 9.1}, {"member": "Ti on a site of Ga", "HSE06": 2.4, "DD-r²SCAN": 2.7, "r²SCAN": 2.7}, {"member": "Zn on a site of Ga", "HSE06": 5.9, "DD-r²SCAN": 5.9, "r²SCAN": 5.8}, {"member": "Zr on a site of Ga", "HSE06": 10.9, "DD-r²SCAN": 11.2, "r²SCAN": 11.0}], "agreement": {"margin": 0.7, "all methods": {"on_each_member's_sign": {"agree": 7, "disagree": 0}, "on_each_pair's_order": {"agree": 20, "disagree": 0, "too_close_to_tell": 1}}, "DD-r²SCAN against HSE06": {"on_each_member's_sign": {"agree": 7, "disagree": 0}, "on_each_pair's_order": {"agree": 20, "disagree": 0, "too_close_to_tell": 1}, "mean_difference": 0.171, "mean_absolute_difference_as_percent_of_the_mean_size": 2.8, "mean_absolute_difference_in_changes_between_members_as_percent_of_their_mean_size": 2.5}, "r²SCAN against HSE06": {"on_each_member's_sign": {"agree": 7, "disagree": 0}, "on_each_pair's_order": {"agree": 20, "disagree": 0, "too_close_to_tell": 1}, "mean_difference": 0.114, "mean_absolute_difference_as_percent_of_the_mean_size": 2.8, "mean_absolute_difference_in_changes_between_members_as_percent_of_their_mean_size": 2.8}}}]}